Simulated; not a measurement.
{"formula": "Ba3Pd20O40", "space_group": "Cm", "property": "orbital make-up of the electronic states", "method": {"name": "r²SCAN, with Löwdin's projections of the states", "program": "our DFT code", "known_error": "In our tests on 61 crystals, our DFT code and VASP agreed within 0.05 eV on a centre and 1 point on a share nine times in ten, but another choice of orbitals often changes a share by 10 to 60% of itself, and typically moves a centre by 0.1 eV, or by 0.3 for an early metal's d and 0.7 for a metal's p."}, "notes": ["Our DFT code projects the states on free atoms' orbitals, made orthogonal by Löwdin's method, and our own script averages over energy, so counts and shares are approximate.", "A shell's centre is the mean energy of the middle 80% of its filled states, over all its element's atoms, and its marks are the means around their 10% and 90% points. Its count includes its share of the bonds, so a formally empty shell has one too.", "What a shell has below the lowest energy that is counted, as in the 2s bands of N, O and F, is left out, so its count can be short.", "Energies are from the Fermi level, and states are counted down to −12 eV, or −17 for Ba 5p. A shell may have gaps between its marks, so its centre is a mean and needn't be a level. Weight in a distant band can pull a mark far out, and the centre too.", "Densities of states are of both spins, and are converged to about 5%, except beside narrow peaks and in dips. Those at the Fermi level are averaged over about 0.1 eV, so beside a steep edge they take in its tail.", "The rest of the states lies in shells that aren't named, such as most elements' outer s, or in no orbital, as between the atoms. Most metals' empty p shells aren't projected on, so their neighbours' counts and shares take in part of that weight.", "The empty d shell of Ba is projected on for the shares, and not for the counts.", "The d shell of Ba is wide enough to take in part of the neighbours' states, so its weight at the Fermi level can be too high.", "These states are calculated without spin–orbit coupling, which would split Ba 5p.", "The remaining notes are on the crystal's structure and ground state.", "Without a U, r²SCAN can turn an insulating oxide or halide with moments into a metal.", "r²SCAN can give a metal moments that are too large, or that the real one lacks, and can choose the wrong order."], "structure": {"cell": {"a": 13.935, "b": 15.522, "c": 9.664, "beta": 131.65}, "sites": [["Ba", "2a", 0.0069, 0, 0.0069], ["Ba", "4b", 0.0039, 0.3676, 0.003], ["Pd", "2a", 0.1512, 0, 0.4783], ["Pd", "2a", 0.3453, 0, 0.1893], ["Pd", "2a", 0.667, 0, 0.824], ["Pd", "2a", 0.8628, 0, 0.5332], ["Pd", "4b", 0.1473, 0.2002, 0.4694], ["Pd", "4b", 0.1502, 0.4011, 0.4759], ["Pd", "4b", 0.1686, 0.1, 0.825], ["Pd", "4b", 0.1693, 0.3002, 0.8222], ["Pd", "4b", 0.3432, 0.2, 0.1904], ["Pd", "4b", 0.3441, 0.4001, 0.1888], ["Pd", "4b", 0.3623, 0.0995, 0.5346], ["Pd", "4b", 0.3659, 0.3011, 0.5403], ["O", "2a", 0.0514, 0, 0.7512], ["O", "2a", 0.3011, 0, 0.9418], ["O", "2a", 0.3471, 0, 0.663], ["O", "2a", 0.3816, 0, 0.4253], ["O", "2a", 0.6331, 0, 0.5892], ["O", "2a", 0.6659, 0, 0.3461], ["O", "2a", 0.7115, 0, 0.0728], ["O", "2a", 0.9618, 0, 0.2625], ["O", "4b", 0.0507, 0.3991, 0.7514], ["O", "4b", 0.053, 0.2004, 0.7516], ["O", "4b", 0.1385, 0.3004, 0.5908], ["O", "4b", 0.1487, 0.1007, 0.602], ["O", "4b", 0.1682, 0.0966, 0.3514], ["O", "4b", 0.1696, 0.3042, 0.3547], ["O", "4b", 0.2167, 0.0972, 0.0799], ["O", "4b", 0.2173, 0.301, 0.0786], ["O", "4b", 0.2957, 0.1994, 0.9363], ["O", "4b", 0.296, 0.4028, 0.9362], ["O", "4b", 0.3434, 0.1989, 0.6529], ["O", "4b", 0.3441, 0.4045, 0.6576], ["O", "4b", 0.3787, 0.2001, 0.4243], ["O", "4b", 0.3841, 0.4001, 0.4275], ["O", "4b", 0.4597, 0.2997, 0.261], ["O", "4b", 0.4615, 0.1008, 0.2604]], "relaxed_in": "r²SCAN", "starting_structure": "a guess, made by putting other elements into another crystal's structure, and relaxing or resizing it with learned potentials"}, "values": {"filled_shells": {"Ba 5p": {"electrons_per_atom": 5.9, "centre_eV": -12.49, "lower_mark_eV": -12.7, "upper_mark_eV": -11.9}, "Pd 4d": {"electrons_per_atom": 7.9, "centre_eV": -4.64, "lower_mark_eV": -7.5, "upper_mark_eV": -1.9}, "O 2p": {"electrons_per_atom": 4.8, "centre_eV": -4.55, "lower_mark_eV": -7.4, "upper_mark_eV": -1.8}}, "states_at_the_fermi_level_per_eV_per_atom": 0.29, "mean_states_per_eV_per_atom_in_ranges_from_the_fermi_level": {"−1.5 to 0 eV": 0.26, "−0.3 to 0 eV": 0.29, "0 to 0.3 eV": 0.51, "0 to 1.5 eV": 0.52}, "shares_at_the_fermi_level_percent": {"Pd 4d": 48, "O 2p": 42, "Ba 5d": 1, "the rest": 9}, "states_at_the_fermi_level_per_eV_per_atom_of_its_element": {"Ba 5d": 0.063, "Pd 4d": 0.43, "O 2p": 0.19}}, "ground_state": {"method": "r²SCAN", "program": "our DFT code", "energy_above_hull_meV_per_atom": 1, "magnetic_order": "ferromagnetic"}, "notes_on_the_results": {"notes": ["Within 1.5 eV of the Fermi level the density of states, per eV and atom and averaged over about 0.1 eV, is highest (0.79) at the upper end of that range. Unaveraged, it is under 0.002, as in a gap or a very light band, from about −0.82 to −0.37 eV.", "The remaining notes are on the crystal's structure and ground state.", "The ground state's Fermi level lies about 0.4 eV above a gap of about 0.5 eV, with 6 electrons between them for every 63 atoms."]}, "run_times": {"this_property": ["Our DFT code, r²SCAN single point with density of states, 2 runs (63 atoms, 5×5×5 k-mesh, 9×9×9 k-mesh for the density of states, spin-polarised): 1.9 to 2.0 h each on 16 vCPUs (Intel Xeon).", "Of these, the runs added for the analysis of the shells (methods run: r²SCAN) used 33 vCPU-hours.", "Of these, the runs added for the analysis of the Fermi level (methods run: r²SCAN) used 30 vCPU-hours.", "A calculation may also rest on runs that weren't added for it."]}}